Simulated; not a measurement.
{"material": "Fm-3m PbTe(110) on C2/m Y₂Si₂O₇(010)", "family": "junctions of semiconductors and insulators", "design": {"substrate": "Y2Si2O7", "film": "PbTe", "fit": 1}, "method": "One abrupt interface between two stoichiometric slabs in vacuum, at 0 K, with the film strained to the substrate. Indices are on the axes of each space group's standard setting. Each crystal was relaxed beforehand in r²SCAN+rVV10 in VASP. The learned potential PET-MAD ranked its faces and endings, and with D3 chose the arrangement, and but for magnetic metals and some other magnets set the film's thinning and inner displacements and each slab's far face, which DFT holds as they are. r²SCAN+rVV10 in our DFT code (PAW, 480 eV, dipole correction) relaxed up to 6 Å on each side of the interface, and the same atoms of each slab alone, for up to three pairs of endings. The values are those of the pair with the highest work of separation less the cost of its two cuts, which is the potential's less what the bare slabs gain in DFT. Band edges are those of the unstrained bulk crystals in HSE06, plus any spin–orbit shift, lined up by the atoms' potentials in each slab's middle, and followed to the interface along any field there. The spin–orbit shifts of PbTe are HSE06's own, on that build. They're how far the whole zone's edges move, against the mean potential, when the coupling is turned on. The spin–orbit shifts of Y₂Si₂O₇ are from r²SCAN in VASP.", "check_against_measurements": {"summary": "The valence offsets were compared with published measurements on 103 pairs, whatever face was measured, and the conduction offsets on 40, many of them derived from measured gaps. They were 0.91 and 0.93 eV off (root mean square). Half of the valence offsets were within 0.38 eV, but 19 missed by over 1 eV, and the worst by 3.9 eV. Sorted afterwards, those with a face that is said to be made neutral by a partly filled plane, or with a warning of a field, did no better than predicting no change, and those with a gap of over 6 eV were about 1.2 eV off. The work and the dipole are unchecked. About a fifth of the library was added after this comparison: most of its magnets, ordered alloys and semimetals, every crystal of over 24 atoms, and those with Pr, Nd or a noble gas.", "properties": {"valence offset": {"bar": "missed, with a mean error in a change of 0.92 eV, against a bar of 0.35 and 1.76 for predicting no change", "least_change_taken_as_resolved": "0.95 eV"}, "conduction offset": {"bar": "missed, with a mean error in a change of 0.70 eV, against a bar of 0.35 and 1.42 for predicting no change", "least_change_taken_as_resolved": "0.95 eV"}}}, "known_limit": "Our DFT code often warns that a k-mesh, which is shifted off Γ, lacks the crystal's symmetry. For 107 bulk crystals with that warning, the HSE06 gaps were within 0.1 eV of VASP's. Its effect on the slabs is untested.", "warnings": ["Nothing tests how far the two crystals would react in time, or whether this interface could be grown. Other faces, endings or oxygen contents can give very different values."], "caution": "Some of these results are doubtful; see the notes after them.", "substrate": {"formula": "Y2Si2O7", "space_group": "C2/m", "lattice_lengths_A": [6.876, 8.965, 4.718], "face": "(010)", "cells_in_the_ending": 1, "outer_planes_before_relaxing": "Y, O₂ at 0.4 Å, Si₂O₃ at 1.7 Å", "on_the_relaxed_bare_face": "each element's outermost atom lies at a depth of 0.0 Å for Y, 0.1 Å for O and 1.4 Å for Si", "hse06_gap_eV": 6.62, "r2scan_rvv10_gap_without_spin_orbit_coupling_eV": 5.37, "spin_orbit_coupling_included": true, "bare_ionisation_energy_eV": 6.27, "bare_electron_affinity_eV": -0.35}, "film": {"formula": "PbTe", "space_group": "Fm-3m", "lattice_lengths_A": [6.508, 6.508, 6.508], "face": "(110)", "cells_in_the_ending": 1, "outer_planes_before_relaxing": "PbTe, PbTe at 2.3 Å", "on_the_relaxed_bare_face": "each element's outermost atom lies at a depth of 0.0 Å for Te and 0.2 Å for Pb", "note": "The lattice lengths are the unstrained crystal's, and the bare levels the strained film's.", "hse06_gap_eV": 0.2, "r2scan_rvv10_gap_without_spin_orbit_coupling_eV": 1.03, "spin_orbit_coupling_included": true, "bare_ionisation_energy_eV": 4.81, "bare_electron_affinity_eV": 4.61}, "fit": "3 cells of PbTe(110) on 3 of Y₂Si₂O₇(010), with [1-10] along [001], in 95.3 Å² and 225 atoms; the film is strained by +4.4% and +1.6% in the plane and −1.9% along its normal", "values": {"valence_offset_eV": 3.12, "conduction_offset_eV": -3.29, "work_of_separation_J_per_m2": 0.81, "shortest_distance_across_A": 2.32, "interface_dipole_eV": 1.66, "alignment": "straddling (type I), with the lower conduction edge in PbTe and the higher valence edge in PbTe"}, "standard_errors": {}, "definitions": {"valence_offset_eV": "The film's valence edge less the substrate's.", "conduction_offset_eV": "The film's conduction edge less the substrate's.", "work_of_separation_J_per_m2": "The energy to part the interface into two relaxed slabs, with the film still strained.", "shortest_distance_across_A": "The shortest distance between an atom of the substrate and one of the film.", "interface_dipole_eV": "How far joining raises the film's levels against the substrate's, from where a common vacuum level puts them."}, "search": ["the learned potential PET-MAD, with D3's dispersion, relaxed 32 placings, and has a work of separation of 0.84 J/m² for this one", "Y₂Si₂O₇ ends, before relaxing and in one cell of its face, in Y, O₂ at 0.4 Å, Si₂O₃ at 1.7 Å", "PbTe ends, before relaxing and in one cell of its face, in PbTe, PbTe at 2.3 Å"], "other_endings": [], "bonding": "shortest distance across 2.32 Å (Pb–O, the film's atom first); contacts within 1.17 times their covalent radii and 0.7 Å of both atoms' shortest: Pb–O 1.0 per nm² at 2.32 Å, Te–Y 4.2 per nm² at 3.00–3.38 Å", "structure": {"cell_A": [[4.718, 0.0, 0.0], [0.522, 20.198, 0.0], [0.0, 0.0, 57.6]], "symbols": "Y O O Si Si O O O O O Y Y O O Si Si O O O O O Y Y O O Si Si O O O O O Y Y O O Si Si O O O O O Y Y O O Si Si O O O O O Y Y O O Si Si O O O O O Y Y O O Si Si O O O O O Y Y O O Si Si O O O O O Y Y O O Si Si O O O O O Y Y O O Si Si O O O O O Y Y O O Si Si O O O O O Y Y O O Si Si O O O O O Y Y O O Si Si O O O O O Y Y O O Si Si O O O O O Y Y O O Si Si O O O O O Y Pb Te Pb Te Pb Te Pb Te Pb Te Pb Te Pb Te Pb Te Pb Te Pb Te Pb Te Pb Te Pb Te Pb Te Pb Te Pb Te Pb Te Pb Te Pb Te Pb Te Pb Te Pb Te Pb Te Pb Te Pb Te Pb Te Pb Te Pb Te Pb Te Pb Te", "substrate_atoms": 165, "positions_from_the_learned_potential_A": [[4.02, 3.37, 6.91], [0.86, 1.82, 6.96], [2.45, 4.91, 6.96], [1.68, 5.27, 8.33], [1.64, 1.46, 8.33], [2.88, 20.2, 8.33], [0.42, 4.23, 8.48], [2.9, 2.5, 8.48], [2.61, 5.16, 9.68], [0.71, 1.57, 9.68], [4.02, 3.37, 10.21], [0.0, 0.0, 11.12], [4.74, 4.97, 11.56], [3.3, 1.76, 11.56], [2.37, 1.9, 12.89], [0.95, 4.84, 12.89], [1.66, 3.37, 12.89], [1.17, 0.81, 12.89], [2.14, 5.93, 12.89], [3.3, 1.78, 14.23], [4.74, 4.96, 14.23], [0.0, 0.0, 14.63], [4.02, 3.37, 15.64], [0.72, 1.59, 16.04], [2.6, 5.14, 16.04], [1.68, 5.26, 17.38], [1.64, 1.47, 17.38], [2.36, 0.0, 17.38], [0.48, 4.17, 17.38], [2.84, 2.56, 17.38], [2.6, 5.14, 18.72], [0.72, 1.59, 18.72], [4.02, 3.37, 19.11], [0.0, 0.0, 20.12], [4.74, 4.96, 20.52], [3.3, 1.78, 20.52], [2.37, 1.9, 21.86], [0.95, 4.84, 21.86], [1.66, 3.37, 21.86], [1.17, 0.81, 21.86], [2.14, 5.93, 21.86], [3.3, 1.77, 23.2], [4.75, 4.96, 23.2], [5.24, 20.18, 23.59], [4.04, 3.37, 24.55], [0.73, 1.58, 24.99], [2.64, 5.15, 25.06], [1.7, 5.28, 26.39], [1.65, 1.44, 26.32], [2.88, 20.18, 26.35], [0.48, 4.18, 26.3], [2.87, 2.52, 26.3], [2.51, 5.04, 27.77], [0.74, 1.65, 27.66], [3.97, 3.42, 27.9], [2.62, 10.1, 6.91], [4.18, 8.56, 6.96], [1.05, 11.65, 6.96], [5.0, 12.01, 8.33], [0.24, 8.19, 8.33], [0.96, 6.73, 8.33], [3.74, 10.96, 8.48], [1.5, 9.24, 8.48], [1.21, 11.9, 9.68], [4.03, 8.3, 9.68], [2.62, 10.1, 10.21], [3.32, 6.73, 11.12], [3.34, 11.7, 11.56], [1.9, 8.5, 11.56], [0.98, 8.63, 12.89], [4.26, 11.57, 12.89], [4.98, 10.1, 12.89], [4.49, 7.54, 12.89], [0.75, 12.66, 12.89], [1.9, 8.51, 14.23], [3.34, 11.69, 14.23], [3.32, 6.73, 14.63], [2.62, 10.1, 15.64], [4.04, 8.32, 16.04], [1.2, 11.88, 16.04], [4.99, 12.0, 17.38], [0.25, 8.2, 17.38], [0.96, 6.73, 17.38], [3.79, 10.91, 17.38], [1.45, 9.29, 17.38], [1.2, 11.88, 18.72], [4.04, 8.32, 18.72], [2.62, 10.1, 19.11], [3.32, 6.73, 20.12], [3.34, 11.69, 20.52], [1.9, 8.51, 20.52], [0.98, 8.63, 21.86], [4.26, 11.57, 21.86], [4.98, 10.1, 21.86], [4.49, 7.54, 21.86], [0.75, 12.66, 21.86], [1.89, 8.49, 23.19], [3.34, 11.69, 23.19], [3.32, 6.74, 23.61], [2.6, 10.1, 24.54], [4.0, 8.31, 25.04], [1.22, 11.87, 25.02], [5.01, 12.01, 26.36], [4.92, 8.17, 26.38], [0.93, 6.72, 26.33], [3.76, 10.95, 26.27], [1.43, 9.25, 26.3], [1.09, 11.77, 27.74], [4.06, 8.38, 27.74], [2.57, 10.19, 27.87], [1.22, 16.83, 6.91], [2.78, 15.29, 6.96], [4.37, 18.38, 6.96], [3.6, 18.74, 8.33], [3.56, 14.93, 8.33], [4.28, 13.46, 8.33], [2.34, 17.69, 8.48], [4.82, 15.97, 8.48], [4.53, 18.63, 9.68], [2.63, 15.04, 9.68], [1.22, 16.83, 10.21], [1.92, 13.47, 11.12], [1.94, 18.43, 11.56], [0.5, 15.23, 11.56], [4.3, 15.36, 12.89], [2.87, 18.3, 12.89], [3.58, 16.83, 12.89], [3.1, 14.27, 12.89], [4.07, 19.39, 12.89], [0.5, 15.24, 14.23], [1.94, 18.42, 14.23], [1.92, 13.46, 14.63], [1.22, 16.83, 15.64], [2.64, 15.05, 16.04], [4.52, 18.61, 16.04], [3.6, 18.73, 17.38], [3.57, 14.93, 17.38], [4.28, 13.46, 17.38], [2.4, 17.64, 17.38], [4.76, 16.02, 17.38], [4.52, 18.61, 18.72], [2.64, 15.05, 18.72], [1.22, 16.83, 19.11], [1.92, 13.46, 20.12], [1.94, 18.42, 20.52], [0.5, 15.24, 20.52], [4.3, 15.36, 21.86], [2.87, 18.3, 21.86], [3.58, 16.83, 21.86], [3.1, 14.27, 21.86], [4.07, 19.39, 21.86], [0.5, 15.26, 23.21], [1.95, 18.41, 23.21], [1.92, 13.48, 23.61], [1.24, 16.83, 24.63], [2.65, 15.09, 25.03], [4.53, 18.6, 25.03], [3.66, 18.75, 26.41], [3.55, 14.91, 26.39], [4.29, 13.47, 26.28], [2.44, 17.65, 26.44], [4.77, 16.01, 26.4], [4.63, 18.64, 27.71], [2.64, 15.03, 27.72], [1.26, 16.76, 28.04], [1.14, 10.0, 50.56], [1.02, 6.25, 50.69], [3.57, 13.1, 48.63], [3.49, 9.69, 48.56], [1.13, 9.74, 46.13], [1.04, 6.37, 46.13], [3.4, 6.37, 43.87], [3.49, 9.74, 43.87], [1.13, 9.74, 41.62], [1.21, 13.11, 41.62], [3.57, 13.11, 39.36], [3.49, 9.74, 39.36], [1.13, 9.74, 37.11], [1.04, 6.37, 37.11], [3.57, 13.11, 34.85], [3.49, 9.74, 34.85], [1.21, 9.65, 32.68], [1.22, 13.35, 32.23], [3.44, 13.81, 30.03], [3.53, 10.08, 30.7], [0.97, 3.26, 50.56], [1.37, 19.72, 50.69], [3.4, 6.37, 48.63], [3.32, 2.96, 48.56], [0.95, 3.01, 46.13], [1.39, 19.84, 46.13], [3.75, 19.84, 43.87], [3.31, 3.01, 43.87], [0.95, 3.01, 41.62], [1.04, 6.37, 41.62], [3.4, 6.37, 39.36], [3.31, 3.01, 39.36], [0.95, 3.01, 37.11], [1.39, 19.84, 37.11], [3.4, 6.37, 34.85], [3.31, 3.01, 34.85], [0.8, 2.62, 32.6], [1.19, 6.57, 32.24], [3.69, 7.18, 29.95], [3.22, 1.94, 30.43], [1.32, 16.73, 50.56], [1.2, 12.99, 50.69], [3.74, 19.83, 48.63], [3.67, 16.42, 48.56], [1.3, 16.47, 46.13], [1.21, 13.11, 46.13], [3.57, 13.11, 43.87], [3.66, 16.47, 43.87], [1.3, 16.47, 41.62], [1.39, 19.84, 41.62], [3.75, 19.84, 39.36], [3.66, 16.47, 39.36], [1.3, 16.47, 37.11], [1.21, 13.11, 37.11], [3.75, 19.84, 34.85], [3.66, 16.47, 34.85], [1.27, 16.51, 32.65], [1.39, 19.78, 32.79], [0.54, 0.01, 29.3], [3.66, 16.79, 30.4]], "relaxed_positions_A": [[4.02, 3.37, 6.91], [0.86, 1.82, 6.96], [2.45, 4.91, 6.96], [1.68, 5.27, 8.33], [1.64, 1.46, 8.33], [2.88, 20.2, 8.33], [0.42, 4.23, 8.48], [2.9, 2.5, 8.48], [2.61, 5.16, 9.68], [0.71, 1.57, 9.68], [4.02, 3.37, 10.21], [0.0, 0.0, 11.12], [4.74, 4.97, 11.56], [3.3, 1.76, 11.56], [2.37, 1.9, 12.89], [0.95, 4.84, 12.89], [1.66, 3.37, 12.89], [1.17, 0.81, 12.89], [2.14, 5.93, 12.89], [3.3, 1.78, 14.23], [4.74, 4.96, 14.23], [0.0, 0.0, 14.63], [4.02, 3.37, 15.64], [0.72, 1.59, 16.04], [2.6, 5.14, 16.04], [1.68, 5.26, 17.38], [1.64, 1.47, 17.38], [2.36, 0.0, 17.38], [0.48, 4.17, 17.38], [2.84, 2.56, 17.38], [2.6, 5.14, 18.72], [0.72, 1.59, 18.72], [4.02, 3.37, 19.11], [0.0, 0.0, 20.12], [4.74, 4.96, 20.52], [3.3, 1.78, 20.52], [2.37, 1.9, 21.86], [0.95, 4.84, 21.86], [1.66, 3.37, 21.86], [1.17, 0.81, 21.86], [2.14, 5.93, 21.86], [3.3, 1.77, 23.19], [4.74, 4.97, 23.19], [5.24, 20.19, 23.6], [4.03, 3.37, 24.55], [0.74, 1.6, 24.98], [2.63, 5.15, 25.04], [1.68, 5.29, 26.37], [1.64, 1.46, 26.32], [2.88, 20.2, 26.36], [0.47, 4.19, 26.29], [2.87, 2.54, 26.31], [2.5, 5.05, 27.75], [0.73, 1.68, 27.66], [3.97, 3.45, 27.92], [2.62, 10.1, 6.91], [4.18, 8.56, 6.96], [1.05, 11.65, 6.96], [5.0, 12.01, 8.33], [0.24, 8.19, 8.33], [0.96, 6.73, 8.33], [3.74, 10.96, 8.48], [1.5, 9.24, 8.48], [1.21, 11.9, 9.68], [4.03, 8.3, 9.68], [2.62, 10.1, 10.21], [3.32, 6.73, 11.12], [3.34, 11.7, 11.56], [1.9, 8.5, 11.56], [0.98, 8.63, 12.89], [4.26, 11.57, 12.89], [4.98, 10.1, 12.89], [4.49, 7.54, 12.89], [0.75, 12.66, 12.89], [1.9, 8.51, 14.23], [3.34, 11.69, 14.23], [3.32, 6.73, 14.63], [2.62, 10.1, 15.64], [4.04, 8.32, 16.04], [1.2, 11.88, 16.04], [4.99, 12.0, 17.38], [0.25, 8.2, 17.38], [0.96, 6.73, 17.38], [3.79, 10.91, 17.38], [1.45, 9.29, 17.38], [1.2, 11.88, 18.72], [4.04, 8.32, 18.72], [2.62, 10.1, 19.11], [3.32, 6.73, 20.12], [3.34, 11.69, 20.52], [1.9, 8.51, 20.52], [0.98, 8.63, 21.86], [4.26, 11.57, 21.86], [4.98, 10.1, 21.86], [4.49, 7.54, 21.86], [0.75, 12.66, 21.86], [1.89, 8.49, 23.19], [3.34, 11.7, 23.19], [3.32, 6.74, 23.61], [2.59, 10.1, 24.54], [4.0, 8.33, 25.03], [1.21, 11.87, 25.01], [5.0, 12.02, 26.35], [4.92, 8.18, 26.37], [0.92, 6.72, 26.31], [3.75, 10.96, 26.27], [1.43, 9.25, 26.3], [1.09, 11.79, 27.72], [4.06, 8.4, 27.74], [2.56, 10.2, 27.88], [1.22, 16.83, 6.91], [2.78, 15.29, 6.96], [4.37, 18.38, 6.96], [3.6, 18.74, 8.33], [3.56, 14.93, 8.33], [4.28, 13.46, 8.33], [2.34, 17.69, 8.48], [4.82, 15.97, 8.48], [4.53, 18.63, 9.68], [2.63, 15.04, 9.68], [1.22, 16.83, 10.21], [1.92, 13.47, 11.12], [1.94, 18.43, 11.56], [0.5, 15.23, 11.56], [4.3, 15.36, 12.89], [2.87, 18.3, 12.89], [3.58, 16.83, 12.89], [3.1, 14.27, 12.89], [4.07, 19.39, 12.89], [0.5, 15.24, 14.23], [1.94, 18.42, 14.23], [1.92, 13.46, 14.63], [1.22, 16.83, 15.64], [2.64, 15.05, 16.04], [4.52, 18.61, 16.04], [3.6, 18.73, 17.38], [3.57, 14.93, 17.38], [4.28, 13.46, 17.38], [2.4, 17.64, 17.38], [4.76, 16.02, 17.38], [4.52, 18.61, 18.72], [2.64, 15.05, 18.72], [1.22, 16.83, 19.11], [1.92, 13.46, 20.12], [1.94, 18.42, 20.52], [0.5, 15.24, 20.52], [4.3, 15.36, 21.86], [2.87, 18.3, 21.86], [3.58, 16.83, 21.86], [3.1, 14.27, 21.86], [4.07, 19.39, 21.86], [0.5, 15.26, 23.2], [1.95, 18.42, 23.2], [1.92, 13.48, 23.62], [1.23, 16.84, 24.62], [2.64, 15.1, 25.02], [4.52, 18.6, 25.03], [3.65, 18.76, 26.41], [3.54, 14.92, 26.37], [4.29, 13.48, 26.24], [2.43, 17.66, 26.43], [4.77, 16.01, 26.4], [4.63, 18.64, 27.7], [2.63, 15.03, 27.71], [1.27, 16.75, 28.04], [1.16, 9.98, 50.52], [1.04, 6.23, 50.66], [3.59, 13.08, 48.59], [3.51, 9.67, 48.53], [1.14, 9.72, 46.1], [1.06, 6.35, 46.1], [3.42, 6.35, 43.84], [3.5, 9.72, 43.84], [1.14, 9.72, 41.58], [1.23, 13.08, 41.58], [3.59, 13.08, 39.33], [3.5, 9.72, 39.33], [1.14, 9.72, 37.07], [1.06, 6.35, 37.07], [3.59, 13.08, 34.82], [3.5, 9.72, 34.82], [1.22, 9.59, 32.67], [1.21, 13.29, 32.24], [3.46, 13.75, 30.06], [3.54, 10.06, 30.71], [0.98, 3.24, 50.52], [1.39, 19.7, 50.66], [3.41, 6.35, 48.59], [3.34, 2.93, 48.53], [0.97, 2.99, 46.1], [1.41, 19.82, 46.1], [3.77, 19.82, 43.84], [3.33, 2.99, 43.84], [0.97, 2.99, 41.58], [1.06, 6.35, 41.58], [3.42, 6.35, 39.33], [3.33, 2.99, 39.33], [0.97, 2.99, 37.07], [1.41, 19.82, 37.07], [3.42, 6.35, 34.82], [3.33, 2.99, 34.82], [0.82, 2.58, 32.59], [1.21, 6.48, 32.2], [3.69, 7.16, 29.93], [3.24, 1.93, 30.45], [1.33, 16.71, 50.52], [1.21, 12.97, 50.66], [3.76, 19.81, 48.59], [3.68, 16.4, 48.53], [1.32, 16.45, 46.1], [1.23, 13.08, 46.1], [3.59, 13.08, 43.84], [3.68, 16.45, 43.84], [1.32, 16.45, 41.58], [1.41, 19.82, 41.58], [3.77, 19.82, 39.33], [3.68, 16.45, 39.33], [1.32, 16.45, 37.07], [1.23, 13.08, 37.07], [3.77, 19.82, 34.82], [3.68, 16.45, 34.82], [1.27, 16.49, 32.64], [1.41, 19.74, 32.75], [0.54, 0.01, 29.26], [3.68, 16.75, 30.4]], "largest_force_eV_per_A": 0.059}, "notes_on_the_results": {"warnings": ["Spin–orbit coupling may close or invert PbTe's gap, so its edges may be out by a few tenths of an eV.", "The joined cell has rearranged, moving an atom of Pb in PbTe by 2.3 Å, and another search could end elsewhere.", "The comparison with measurements had no search of the whole zone, and took every spin–orbit shift from r²SCAN, so it doesn't test how the edges of PbTe are found here."]}, "run_times": ["structure search with the learned potential PET-MAD and D3 (225 atoms): 550 s on 16 vCPUs (AMD EPYC).", "r²SCAN+rVV10 potentials and edges of a bulk crystal in our DFT code, 2 runs (2 to 11 atoms): 6 to 8 s each on 16 vCPUs (AMD EPYC, Intel Xeon).", "HSE06 band edges of a bulk crystal in our DFT code, 2 runs (2 to 11 atoms): 7 to 8 s each on 16 vCPUs (AMD EPYC).", "r²SCAN+rVV10 relaxation of a slab in our DFT code, 3 runs (60 to 225 atoms): 227 to 2,178 s each on 16 vCPUs (AMD EPYC, Intel Xeon).", "r²SCAN+rVV10 single point of a slab in our DFT code (225 atoms): 326 s on 60 vCPUs (AMD EPYC).", "r²SCAN+rVV10 single point of a slab in our DFT code, 2 runs (60 to 165 atoms): 125 to 180 s each on 16 vCPUs (AMD EPYC).", "HSE06 band edges of Y₂Si₂O₇, at listed points and over the zone, in our DFT code (11 atoms): 20 s on 16 vCPUs (Intel Xeon).", "HSE06 band edges of PbTe, at listed points and over the zone, in our DFT code (2 atoms): 8 s on 16 vCPUs (AMD EPYC).", "HSE06 band edges of PbTe over the zone, without and with spin–orbit coupling, each started from r²SCAN, in our DFT code (2 atoms): 23 s on 16 vCPUs (Intel Xeon)."]}